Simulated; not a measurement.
{"subject": "Diffusion of N as an interstitial along the Σ11 (113)[1-10] symmetric tilt boundary of NiSi2 (fluorite)", "series": ["Interstitials diffusing along the Σ11 (113)[1-10] symmetric tilt boundary of NiSi2 (fluorite), in which the moving element changes", "Diffusion of N as an interstitial along grain boundaries of NiSi2 (fluorite), in which the boundary changes"], "method": "Plane-wave PAW r²SCAN, at a cutoff of 510 eV, with no spin–orbit coupling, zero-point energy, tunnelling or entropy. The periodic cell has 126 sites and one defect, 8.5 Å from its images. Its size is fixed, as are the atoms at its second boundary, 11.7 Å away. The perfect crystal's cell has 96 sites, and meshes that are about as dense. A learned potential proposed the defect's forms and the hops between them, some of several atoms at once, within about 4.5 Å of the boundary. An optimiser of ours then relaxed on r²SCAN's forces the forms that might be lowest, and the forms and saddles of the lowest routes, aiming at 0.03 eV/Å, on 5 k-points and with a Gaussian smearing of 0.25 eV. Those runs had no spin. For some lesser hop it found only a path that stays under the route's top, and no saddle. Hops in which atoms pass from site to site in a ring round the cell, or that take an antisite about half its width from the rest of the defect, were left out. Each relaxed hop was traced from end to end, in steps that move no atom by more than about 1 Å, so a short one may have no points but its ends and its top. No frequencies were calculated. Each energy is a single point on 35 k-points, with a search for lower electronic states, extrapolated from a smearing of 0.15 eV. There the program solves a few k-points and interpolates to the rest, and the search's trials take a coarser mesh. The other methods are such single points on r²SCAN's deciding structures, on 35 k-points, scaled to their own volume of NiSi2: PBEsol (480 eV, lengths × 1.0007) and RPBE (480 eV, lengths × 1.0174). Lengths, charges and moments are r²SCAN's. A route is a chain of hops that carries N on without end, at least partly along the named direction, and its migration barrier is its highest point over that defect's lowest form. Each migration barrier counts from the lowest state in its own cell, so where the boundary binds the mover it can have a higher one than the crystal and still carry more.", "known_errors": "In random cases without a gap, a second search, twice as hard and on another potential, changed the easiest direction's value by 0.03 eV on average (2% of the mean value), and by over 0.1 eV in 4 of 32, and the other direction's by 0.02 eV on average (1% of the mean value), and by over 0.1 eV in 3 of 32. In tests, mostly of metals' grain boundaries, a new search in a cell of about twice the area changed the easiest direction's value by 0.15 eV on average (8% of the mean value), and by over 0.1 eV in 7 of 12, and the other direction's by 0.13 eV on average (6% of the mean value), and by over 0.1 eV in 3 of 11. One ordered boundary or interface at 0 K isn't a real one, which is more disordered and has many routes. ", "lab_check": "Too few measurements could be compared to pass or fail our migration barriers in conducting compounds. The mean error of r²SCAN was 1.56 eV for 3 loosely measured activation energies of guests in films of TiN (205% of their size, with all of ours too high). Such measurements disagree widely, and a film may have open gaps between its grains.", "clean_boundary": {"method": "r²SCAN", "crystal": "fluorite", "sigma": 11, "disorientation_deg": 50.48, "energy_J_m2": 0.734, "excess_volume_A": 0.31, "work_of_separation_J_m2": 2.15, "roomiest_hole_radius_A": 2.31, "roomiest_hole_radius_in_the_bulk_A": 2.33, "repeat_in_coincidence_cells": 1, "found_by": "A search of 2,707 trials on interatomic potentials, ranked by the learned PET-MAD, varied the grains' slide, the boundary's number of atoms and its repeat, at the crystal's composition. r²SCAN relaxed the lowest candidates, and this is the lowest of those that ended soundly, or the simplest that ties with it.", "parted_faces": "That work of separation is to the faces that its cut leaves. "}, "doubts": ["Some of these results are doubtful; see the notes after them."], "in_the_perfect_crystal": [{"defect": "N as an interstitial", "searched": {"PET-MAD": {"starts": 23, "forms": 2, "paths": 53}, "r²SCAN": {"forms": 2, "paths": 2, "further_tops_looked_at": 3}}, "forms": [{"form": "A", "N": {"neighbours_A": {"Si": [1.67, 1.67], "Ni": [1.84]}, "next_atom_beyond_those_A": 2.63, "Voronoi_volume_A3": 11.2, "Bader_charge_e": -2.07}, "over_the_lowest_form_eV": {"r²SCAN": 0.0}}], "main_hops": [{"hop": 1, "between_forms": ["A", "A"], "atoms_that_move_A": [["N", 2.27]], "N_at_the_top": {"neighbours_A": {"Si": [1.65, 1.65], "Ni": [2.09, 2.09]}, "next_atom_beyond_those_A": 2.89, "Voronoi_volume_A3": 10.9, "Bader_charge_e": -2.14}, "top_over_its_two_ends_eV": {"r²SCAN": [0.41, 0.41]}, "top_over_the_lowest_form_eV": {"r²SCAN": 0.41}}], "lowest_route_in_any_direction": {"hops_in_a_repeat": 2, "repeat_A": 3.8, "highest_hop": 1, "migration_barrier_eV": {"r²SCAN": 0.41, "PBEsol": 0.35, "RPBE": 0.33}}}], "at_the_boundary": [{"defect": "N as an interstitial", "searched": {"PET-MAD": {"starts": 83, "forms": 77, "paths": 621}, "r²SCAN": {"forms": 18, "paths": 18, "further_tops_looked_at": 28}}, "forms": [{"form": "A", "N": {"height_A": 0.05, "neighbours_A": {"Si": [1.71, 1.74, 1.74]}, "next_atom_beyond_those_A": 2.87, "Voronoi_volume_A3": 11.8, "Bader_charge_e": -2.35}, "atoms_between_sites": ["N", "Si", "Si", "Si", "Si", "Si"], "host_atoms_well_off_their_sites": 5, "over_the_lowest_form_eV": {"r²SCAN": 0.0}}, {"form": "B", "N": {"height_A": 0.04, "neighbours_A": {"Si": [1.73, 1.74, 1.74]}, "next_atom_beyond_those_A": 2.87, "Voronoi_volume_A3": 12.0, "Bader_charge_e": -2.34}, "atoms_between_sites": ["N", "Si", "Si", "Si", "Si"], "host_atoms_well_off_their_sites": 4, "over_the_lowest_form_eV": {"r²SCAN": 0.04}}, {"form": "C", "N": {"height_A": 0.28, "neighbours_A": {"Si": [1.77, 1.79, 1.81], "Ni": [2.16]}, "next_atom_beyond_those_A": 2.91, "Voronoi_volume_A3": 11.2, "Bader_charge_e": -2.25}, "atoms_between_sites": ["N", "Si"], "host_atoms_well_off_their_sites": 1, "over_the_lowest_form_eV": {"r²SCAN": 0.08}}, {"form": "D", "N": {"height_A": 0.0, "neighbours_A": {"Si": [1.82, 1.82, 1.83], "Ni": [1.93]}, "next_atom_beyond_those_A": 2.9, "Voronoi_volume_A3": 10.1}, "over_the_lowest_form_eV": {"r²SCAN": 0.38}}, {"form": "E", "N": {"height_A": 0.04, "neighbours_A": {"Si": [1.7, 1.73], "Ni": [2.07, 2.17]}, "next_atom_beyond_those_A": 3.06, "Voronoi_volume_A3": 12.6, "Bader_charge_e": -1.99}, "atoms_between_sites": ["N", "Si", "Si"], "host_atoms_well_off_their_sites": 2, "over_the_lowest_form_eV": {"r²SCAN": 0.57}}, {"form": "F", "N": {"height_A": 0.84, "neighbours_A": {"Si": [1.77, 1.79, 1.85], "Ni": [1.95]}, "next_atom_beyond_those_A": 2.92, "Voronoi_volume_A3": 10.7, "Bader_charge_e": -2.26}, "over_the_lowest_form_eV": {"r²SCAN": 0.66}}, {"form": "G", "N": {"height_A": 0.66, "neighbours_A": {"Si": [1.7, 1.7], "Ni": [1.88]}, "next_atom_beyond_those_A": 2.67, "Voronoi_volume_A3": 12.6, "Bader_charge_e": -2.05}, "atoms_between_sites": ["N", "Si"], "host_atoms_well_off_their_sites": 1, "over_the_lowest_form_eV": {"r²SCAN": 0.92}}, {"form": "H", "N": {"height_A": 0.52, "neighbours_A": {"Si": [1.72, 1.73], "Ni": [2.04]}, "next_atom_beyond_those_A": 2.64, "Voronoi_volume_A3": 12.8, "Bader_charge_e": -2.02}, "atoms_between_sites": ["N", "Si", "Si"], "host_atoms_well_off_their_sites": 1, "over_the_lowest_form_eV": {"r²SCAN": 0.92}}, {"form": "I", "N": {"height_A": 0.0, "neighbours_A": {"Si": [1.71, 1.71], "Ni": [1.9]}, "next_atom_beyond_those_A": 2.53, "Voronoi_volume_A3": 11.6, "Bader_charge_e": -2.02}, "over_the_lowest_form_eV": {"r²SCAN": 1.43}}, {"form": "J", "N": {"height_A": 1.12, "neighbours_A": {"Si": [1.69, 1.69], "Ni": [1.88]}, "next_atom_beyond_those_A": 2.77, "Voronoi_volume_A3": 12.4, "Bader_charge_e": -2.06}, "atoms_between_sites": ["N", "Si", "Si", "Si"], "host_atoms_well_off_their_sites": 3, "over_the_lowest_form_eV": {"r²SCAN": 1.52}}], "main_hops": [{"hop": 1, "between_forms": ["D", "E"], "atoms_that_move_A": [["N", 2.18], ["Si", 1.05], ["Si", 0.92]], "N_at_the_top": {"height_A": 0.57, "neighbours_A": {"Si": [1.7, 1.75], "Ni": [2.01]}, "next_atom_beyond_those_A": 2.31, "Voronoi_volume_A3": 10.9, "Bader_charge_e": -2.04}, "top_over_its_two_ends_eV": {"r²SCAN": [1.18, 0.99]}, "top_over_the_lowest_form_eV": {"r²SCAN": 1.56}}, {"hop": 2, "between_forms": ["F", "I"], "atoms_that_move_A": [["N", 2.12]], "N_at_the_top": {"height_A": 0.25, "neighbours_A": {"Si": [1.71, 1.8], "Ni": [1.95]}, "next_atom_beyond_those_A": 2.37, "Voronoi_volume_A3": 10.9}, "top_over_its_two_ends_eV": {"r²SCAN": [1.04, 0.27]}, "top_over_the_lowest_form_eV": {"r²SCAN": 1.7}}, {"hop": 3, "between_forms": ["G", "J"], "atoms_that_move_A": [["Si", 1.33], ["N", 0.89], ["Si", 0.82]], "N_at_the_top": {"height_A": 0.79, "neighbours_A": {"Si": [1.69, 1.7], "Ni": [2.13, 2.2]}, "next_atom_beyond_those_A": 2.99, "Voronoi_volume_A3": 12.5, "Bader_charge_e": -2.09}, "top_over_its_two_ends_eV": {"r²SCAN": [0.81, 0.21]}, "top_over_the_lowest_form_eV": {"r²SCAN": 1.72}}, {"hop": 4, "between_forms": ["J", "H"], "atoms_that_move_A": [["N", 1.64]], "N_at_the_top": {"height_A": 0.92, "neighbours_A": {"Si": [1.71, 1.72], "Ni": [1.96]}, "next_atom_beyond_those_A": 2.49, "Voronoi_volume_A3": 12.2, "Bader_charge_e": -2.04}, "top_over_its_two_ends_eV": {"r²SCAN": [0.24, 0.83]}, "top_over_the_lowest_form_eV": {"r²SCAN": 1.75}}], "lowest_route_along_[1-10]": {"hops_in_a_repeat": 12, "repeat_A": {"[1-10]": 1.9, "[33-2]": 6.32}, "highest_hop": 4, "migration_barrier_eV": {"r²SCAN": 1.75, "PBEsol": 1.58, "RPBE": 1.43}}, "lowest_route_along_[33-2]": {"hops_in_a_repeat": 12, "repeat_A": {"[1-10]": 1.9, "[33-2]": 6.32}, "highest_hop": 4, "migration_barrier_eV": {"r²SCAN": 1.75, "PBEsol": 1.58, "RPBE": 1.43}}}], "result": {"in the perfect crystal": {"migration_barrier_eV": {"r²SCAN": 0.41, "PBEsol": 0.35, "RPBE": 0.33}}, "along [1-10]": {"migration_barrier_eV": {"r²SCAN": 1.75, "PBEsol": 1.58, "RPBE": 1.43}}, "along [33-2]": {"migration_barrier_eV": {"r²SCAN": 1.75, "PBEsol": 1.58, "RPBE": 1.43}}, "segregation_energy_eV_negative_if_bound": {"r²SCAN": -1.83, "PBEsol": -1.7, "RPBE": -1.65}, "easiest_top_over_the_lowest_state_in_the_perfect_crystal_eV": {"r²SCAN": -0.07, "PBEsol": -0.12, "RPBE": -0.22}, "easiest_direction_less_the_perfect_crystal_eV": {"r²SCAN": 1.34, "PBEsol": 1.23, "RPBE": 1.1}, "agreement": "The methods agree on the sign. In r²SCAN, PBEsol and RPBE the migration barrier is higher along the boundary. They span 0.24 eV, or 18% of the largest.", "with_the_segregation_energy_counted": {"about": "That difference plus the segregation energy is the change in the activation energy of the flux that this defect carries, while it's dilute and in equilibrium with the perfect crystal. A strongly bound one soon fills its sites, and then gains less. Another defect may carry more.", "easiest_direction_less_the_perfect_crystal_eV": {"r²SCAN": -0.49, "PBEsol": -0.47, "RPBE": -0.55}, "agreement": "The methods agree on the sign. In r²SCAN, PBEsol and RPBE that flux has a lower activation energy along the boundary. They span 0.08 eV, or 15% of the largest."}, "log10_rates": {"about": "The common logarithm of (kT/h) exp(−E/kT), per second, with that migration barrier as E. The prefactor is assumed, and entropies and correlation are left out, so it may be off by a few powers of ten. It's for a defect that is already there.", "at_100_C": {"easiest direction": {"r²SCAN": -10.7, "PBEsol": -8.4, "RPBE": -6.4, "spread": 4.3}, "perfect crystal": {"r²SCAN": 7.4, "PBEsol": 8.2, "RPBE": 8.4, "spread": 1.0}}, "at_400_C": {"easiest direction": {"r²SCAN": 0.0, "PBEsol": 1.3, "RPBE": 2.4, "spread": 2.4}, "perfect crystal": {"r²SCAN": 10.1, "PBEsol": 10.5, "RPBE": 10.7, "spread": 0.6}}}}, "structures": {"of": "N as an interstitial, at the boundary, relaxed in r²SCAN", "cell_A": [[5.7128, -6.3158, 0.0], [5.7128, 6.3158, 0.0], [0.0, 0.0, 23.3645]], "boundary_at_z_A": 11.68, "symbols": "Si Ni Si Si Ni Ni Si Si Ni Si Si Ni Ni Si Si Ni Si Si Ni Ni Si Si Si Ni Si Si Ni Si Si Ni Si Si Ni Si Si Ni Si Si Si Ni Si Ni Si Si Ni Si Si Ni Si Si Ni Si Si Ni Si Si Si Si Ni Si Si Ni Si Si Ni Si Si Ni Si Si Ni Si Si Si Ni Si Ni Si Si Ni Si Si Ni Si Si Ni Si Si Ni Si Si Si Si Ni Si Si Ni Si Si Ni Si Si Ni Si Si Ni Si Si Si Ni Si Ni Si Si Ni Si Si Ni Si Si Ni Si Si Ni Si Si N", "lowest_form_A": [[1.29, 2.95, 0.0], [1.74, 0.5, 0.0], [3.23, 4.45, 0.0], [5.58, 6.23, 1.33], [1.96, 3.96, 1.94], [1.96, 3.96, 21.42], [5.58, 6.23, 22.03], [5.1, 2.95, 0.0], [5.55, 0.5, 0.0], [7.04, 4.45, 0.0], [9.38, 6.23, 1.33], [5.77, 3.96, 1.94], [5.77, 3.96, 21.42], [9.38, 6.23, 22.03], [8.91, 2.95, 0.0], [9.36, 0.5, 0.0], [10.85, 4.45, 0.0], [13.19, 6.23, 1.33], [9.58, 3.96, 1.94], [9.58, 3.96, 21.42], [13.19, 6.23, 22.03], [1.88, 1.62, 2.09], [3.84, 3.43, 3.05], [3.81, 1.09, 3.36], [1.91, 5.13, 3.85], [1.91, 0.54, 4.57], [3.82, 4.58, 5.14], [3.83, 2.28, 5.36], [1.91, 4.03, 6.3], [1.92, 1.72, 6.55], [3.82, 5.77, 7.1], [3.85, 1.19, 7.78], [1.91, 5.2, 8.32], [1.95, 2.88, 8.57], [3.8, 4.69, 9.56], [3.87, 2.3, 9.78], [-0.12, 0.09, 10.35], [1.85, 1.62, 10.76], [3.43, 3.57, 11.72], [3.75, 5.85, 11.68], [-0.04, 0.13, 13.0], [3.88, 2.38, 13.64], [3.8, 4.75, 13.82], [1.83, 2.88, 14.68], [1.86, 5.23, 15.03], [3.78, 1.23, 15.57], [3.78, 5.79, 16.27], [1.85, 1.76, 16.8], [1.88, 4.05, 17.03], [3.77, 2.31, 18.0], [3.79, 4.61, 18.23], [1.87, 0.56, 18.79], [1.89, 5.14, 19.51], [3.77, 1.1, 20.01], [3.83, 3.44, 20.3], [1.86, 1.63, 21.28], [5.68, 1.62, 2.08], [7.65, 3.44, 3.06], [7.6, 1.08, 3.33], [5.72, 5.13, 3.86], [5.72, 0.54, 4.57], [7.62, 4.61, 5.14], [7.62, 2.29, 5.33], [5.73, 4.02, 6.33], [5.75, 1.72, 6.56], [7.62, 5.78, 7.11], [7.66, 1.17, 7.83], [5.72, 5.2, 8.35], [5.8, 2.85, 8.67], [7.63, 4.65, 9.57], [7.81, 2.34, 9.76], [3.8, 0.02, 10.38], [5.25, 1.89, 11.76], [7.2, 3.32, 11.69], [7.53, 5.79, 11.64], [3.7, 0.12, 13.03], [7.71, 2.37, 13.69], [7.58, 4.71, 13.78], [5.74, 2.9, 14.77], [5.7, 5.26, 15.04], [7.59, 1.18, 15.59], [7.58, 5.82, 16.27], [5.69, 1.74, 16.84], [5.7, 4.05, 17.05], [7.58, 2.31, 18.05], [7.6, 4.62, 18.24], [5.69, 0.55, 18.81], [5.69, 5.14, 19.51], [7.59, 1.09, 20.04], [7.64, 3.45, 20.31], [5.66, 1.63, 21.28], [9.49, 1.62, 2.08], [11.46, 3.44, 3.05], [11.42, 1.08, 3.34], [9.52, 5.14, 3.85], [9.52, 0.52, 4.54], [11.43, 4.6, 5.13], [11.44, 2.29, 5.34], [9.53, 4.03, 6.3], [9.52, 1.7, 6.49], [11.44, 5.78, 7.1], [11.4, 1.14, 7.74], [9.53, 5.27, 8.32], [9.55, 2.92, 8.53], [11.41, 4.72, 9.55], [11.41, 2.34, 9.63], [7.58, 0.12, 10.36], [9.31, 1.84, 11.99], [11.54, 3.51, 11.67], [11.38, 5.89, 11.69], [7.56, 0.12, 13.02], [11.15, 2.38, 13.6], [11.34, 4.74, 13.8], [9.47, 2.96, 14.88], [9.48, 5.29, 15.06], [11.37, 1.22, 15.54], [11.4, 5.81, 16.27], [9.48, 1.73, 16.88], [9.5, 4.06, 17.08], [11.4, 2.3, 18.03], [11.41, 4.62, 18.23], [9.5, 0.54, 18.83], [9.5, 5.15, 19.52], [11.4, 1.09, 20.03], [11.45, 3.44, 20.31], [9.48, 1.63, 21.28], [1.79, 3.07, 11.73]], "top_of_the_easiest_route_A": [[1.29, 2.95, 0.0], [1.74, 0.5, 0.0], [3.23, 4.45, 0.0], [5.58, 6.23, 1.33], [1.96, 3.96, 1.94], [1.96, 3.96, 21.42], [5.58, 6.23, 22.03], [5.1, 2.95, 0.0], [5.55, 0.5, 0.0], [7.04, 4.45, 0.0], [9.38, 6.23, 1.33], [5.77, 3.96, 1.94], [5.77, 3.96, 21.42], [9.38, 6.23, 22.03], [8.91, 2.95, 0.0], [9.36, 0.5, 0.0], [10.85, 4.45, 0.0], [13.19, 6.23, 1.33], [9.58, 3.96, 1.94], [9.58, 3.96, 21.42], [13.19, 6.23, 22.03], [1.85, 1.63, 2.08], [3.84, 3.46, 3.05], [3.78, 1.1, 3.33], [1.88, 5.16, 3.84], [1.87, 0.57, 4.53], [3.79, 4.64, 5.11], [3.77, 2.33, 5.32], [1.88, 4.1, 6.28], [1.86, 1.77, 6.46], [3.78, 5.85, 7.07], [3.73, 1.24, 7.78], [1.88, 5.36, 8.27], [1.83, 3.01, 8.5], [3.76, 4.75, 9.56], [3.61, 2.45, 9.66], [0.0, 0.18, 10.34], [2.0, 1.84, 12.28], [4.1, 3.33, 11.68], [3.84, 5.72, 11.7], [0.08, -0.09, 12.96], [3.72, 2.36, 13.72], [3.82, 4.65, 13.8], [1.89, 2.86, 14.88], [1.92, 5.25, 15.04], [3.82, 1.14, 15.59], [3.84, 5.75, 16.25], [1.94, 1.68, 16.89], [1.93, 4.02, 17.07], [3.84, 2.28, 18.03], [3.84, 4.59, 18.23], [1.91, 0.5, 18.84], [1.92, 5.12, 19.51], [3.82, 1.08, 20.03], [3.84, 3.43, 20.31], [1.88, 1.62, 21.28], [5.66, 1.63, 2.08], [7.64, 3.46, 3.06], [7.58, 1.11, 3.35], [5.69, 5.16, 3.84], [5.68, 0.58, 4.57], [7.59, 4.64, 5.12], [7.56, 2.33, 5.35], [5.68, 4.08, 6.32], [5.65, 1.79, 6.54], [7.58, 5.84, 7.08], [7.57, 1.3, 7.81], [5.66, 5.28, 8.3], [5.61, 2.94, 8.64], [7.58, 4.83, 9.55], [7.53, 2.48, 9.75], [3.81, 0.24, 10.3], [6.17, 2.11, 11.64], [8.3, 3.57, 11.6], [7.7, 5.89, 11.66], [3.88, 0.18, 12.97], [7.67, 2.36, 13.54], [7.68, 4.7, 13.75], [5.73, 2.83, 14.71], [5.76, 5.15, 15.03], [7.64, 1.19, 15.54], [7.67, 5.74, 16.26], [5.73, 1.69, 16.82], [5.74, 3.99, 17.04], [7.62, 2.26, 18.02], [7.64, 4.57, 18.23], [5.72, 0.52, 18.8], [5.73, 5.12, 19.5], [7.61, 1.08, 20.02], [7.65, 3.42, 20.31], [5.69, 1.62, 21.28], [9.46, 1.63, 2.08], [11.45, 3.46, 3.05], [11.38, 1.11, 3.33], [9.5, 5.16, 3.85], [9.49, 0.57, 4.56], [11.4, 4.65, 5.12], [11.37, 2.34, 5.32], [9.5, 4.08, 6.3], [9.47, 1.78, 6.52], [11.38, 5.85, 7.08], [11.39, 1.22, 7.73], [9.49, 5.29, 8.28], [9.46, 2.95, 8.6], [11.41, 4.85, 9.55], [11.43, 2.43, 9.59], [7.68, 0.17, 10.31], [9.6, 1.53, 12.49], [10.64, 3.37, 11.38], [11.45, 6.19, 11.57], [7.64, 0.07, 12.95], [11.51, 2.08, 13.7], [11.5, 4.98, 13.69], [9.58, 2.84, 14.78], [9.58, 5.19, 15.0], [11.47, 1.09, 15.65], [11.45, 5.75, 16.27], [9.53, 1.69, 16.82], [9.55, 4.01, 17.04], [11.43, 2.26, 18.03], [11.44, 4.58, 18.23], [9.52, 0.52, 18.8], [9.54, 5.12, 19.51], [11.41, 1.07, 20.03], [11.46, 3.43, 20.31], [9.49, 1.62, 21.28], [0.37, 3.69, 12.61]]}, "notes_on_the_results": {"doubts": ["For N as an interstitial, at the boundary: its lowest form also has Si of the clean cell over 0.7 Å from any site, as when the guest pushes an atom aside or takes its place. Its routes don't pass that form, so its barriers assume equilibrium between the forms, and leaving it may take more."]}, "run_times": ["search for forms and paths on the learned potential PET-MAD (127 atoms): 4,326 s on 16 vCPUs (AMD EPYC).", "r²SCAN relaxations of forms, paths and saddles in the DFT code, 55 runs (97 to 127 atoms): 65 to 4,709 s each on 8 vCPUs (AMD EPYC, Intel Xeon).", "search for forms and paths on the learned potential PET-MAD, 19 runs (97 to 127 atoms): 3 to 1,660 s each on 8 vCPUs (AMD EPYC, Intel Xeon).", "r²SCAN single point, with a search for lower electronic states, in the DFT code, 15 runs (126 to 127 atoms): 353 to 840 s each on 16 vCPUs (AMD EPYC, AMD EPYC 9755, Intel Xeon 6975P-C, Intel Xeon Platinum 8488C).", "PBEsol stresses of the perfect crystal, for its lattice, in the DFT code (3 atoms): 6 s on 16 vCPUs (AMD EPYC).", "PBEsol single point, with a search for lower electronic states, in the DFT code, 4 runs (127 atoms): 21 to 29 s each on one H100.", "RPBE stresses of the perfect crystal, for its lattice, in the DFT code (3 atoms): 6 s on 16 vCPUs (AMD EPYC).", "RPBE single point, with a search for lower electronic states, in the DFT code, 4 runs (127 atoms): 20 to 26 s each on one H100.", "PBEsol single point, with a search for lower electronic states, in the DFT code (126 atoms): 202 s on 16 vCPUs (AMD EPYC).", "RPBE single point, with a search for lower electronic states, in the DFT code (126 atoms): 195 s on 16 vCPUs (Intel Xeon).", "r²SCAN single point, with a search for lower electronic states, in the DFT code, 3 runs (96 to 97 atoms): 501 to 725 s each on 8 vCPUs (AMD EPYC, Intel Xeon).", "PBEsol single point, with a search for lower electronic states, in the DFT code, 3 runs (96 to 97 atoms): 236 to 284 s each on 8 vCPUs (AMD EPYC, Intel Xeon).", "RPBE single point, with a search for lower electronic states, in the DFT code, 3 runs (96 to 97 atoms): 290 to 394 s each on 8 vCPUs (AMD EPYC, AMD EPYC 9755, Intel Xeon)."]}